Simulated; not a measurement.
{"series": "Ordered monolayers: R = phenyl; bare Re(0001); 4.36 molecules per nm²", "what_changes": "the head", "about": "These values are gathered from the members' own records, and the series may have further members that aren't given here. A pair of members is compared in the methods that have both. The methods disagree on it if two put it in opposite orders, each by more than any stated margin, and it's otherwise too close to tell if one is within that margin. Signs are counted likewise. A percentage is null where the mean size is within the margin. Agreement between methods doesn't show that they're right.", "quantities": [{"quantity": "the energy of the equation, per molecule, in eV", "methods_and_checks": ["Plane-wave PAW DFT in VASP 6.6.1, at 0 K with no vibrations. rev-vdW-DF2 relaxed the structures, and r²SCAN+rVV10, optB88-vdW and BEEF-vdW are single points on those. These calculations missed our marks against measured monolayers, as their changes of work function are off by 69 to 87%, mostly too negative, and their energies are unchecked. A second, harder search of 55 random layers found a packing over 0.1 eV lower for 3 of them, by up to 0.3 eV (16%). It moved their changes of work function, which depend strongly on the packing, by about 0.14 eV (12%) on average, and by up to 1.6 eV."], "members": [{"member": "R–COOH → RCOO* + ½ H₂", "note": "A ring has leant over, and binds the metal through its own carbons, so its values are unlike an upright layer's, which in BEEF-vdW is often the lower.", "rev-vdW-DF2": -1.81, "r²SCAN+rVV10": -2.07, "optB88-vdW": -1.81, "BEEF-vdW": -0.91}, {"member": "R–NH₂ → RNH₂*", "note": "Not every molecule has a bond to the face, going by distances. A ring has leant over, and binds the metal through its own carbons, so its values are unlike an upright layer's, which in BEEF-vdW is often the lower.", "rev-vdW-DF2": -1.55, "r²SCAN+rVV10": -1.75, "optB88-vdW": -1.44, "BEEF-vdW": -0.87}, {"member": "R–PO(OH)₂ → RPO₃H* + ½ H₂", "rev-vdW-DF2": -2.65, "r²SCAN+rVV10": -2.92, "optB88-vdW": -2.82, "BEEF-vdW": -1.97}, {"member": "R–SH → RS* + ½ H₂", "rev-vdW-DF2": -2.22, "r²SCAN+rVV10": -2.42, "optB88-vdW": -2.23, "BEEF-vdW": -1.74}], "agreement": {"margin": 0.1, "all methods": {"on_each_member's_sign": {"agree": 4, "disagree": 0}, "on_each_pair's_order": {"agree": 5, "disagree": 0, "too_close_to_tell": 1}}, "r²SCAN+rVV10 against rev-vdW-DF2": {"on_each_member's_sign": {"agree": 4, "disagree": 0}, "on_each_pair's_order": {"agree": 6, "disagree": 0}, "mean_difference": -0.232, "mean_absolute_difference_as_percent_of_the_mean_size": 11.3, "mean_absolute_difference_in_changes_between_members_as_percent_of_their_mean_size": 7.3}, "optB88-vdW against rev-vdW-DF2": {"on_each_member's_sign": {"agree": 4, "disagree": 0}, "on_each_pair's_order": {"agree": 6, "disagree": 0}, "mean_difference": -0.0175, "mean_absolute_difference_as_percent_of_the_mean_size": 3.5, "mean_absolute_difference_in_changes_between_members_as_percent_of_their_mean_size": 22.9}, "BEEF-vdW against rev-vdW-DF2": {"on_each_member's_sign": {"agree": 4, "disagree": 0}, "on_each_pair's_order": {"agree": 5, "disagree": 0, "too_close_to_tell": 1}, "mean_difference": 0.685, "mean_absolute_difference_as_percent_of_the_mean_size": 33.3, "mean_absolute_difference_in_changes_between_members_as_percent_of_their_mean_size": 34.0}}}, {"quantity": "the change of work function, in eV", "methods_and_checks": ["Plane-wave PAW DFT in VASP 6.6.1, at 0 K with no vibrations. rev-vdW-DF2 relaxed the structures, and r²SCAN+rVV10, optB88-vdW and BEEF-vdW are single points on those. These calculations missed our marks against measured monolayers, as their changes of work function are off by 69 to 87%, mostly too negative, and their energies are unchecked. A second, harder search of 55 random layers found a packing over 0.1 eV lower for 3 of them, by up to 0.3 eV (16%). It moved their changes of work function, which depend strongly on the packing, by about 0.14 eV (12%) on average, and by up to 1.6 eV."], "members": [{"member": "R–COOH → RCOO* + ½ H₂", "note": "A ring has leant over, and binds the metal through its own carbons, so its values are unlike an upright layer's, which in BEEF-vdW is often the lower.", "rev-vdW-DF2": -1.47, "r²SCAN+rVV10": -1.54, "optB88-vdW": -1.41, "BEEF-vdW": -1.33}, {"member": "R–NH₂ → RNH₂*", "note": "Not every molecule has a bond to the face, going by distances. A ring has leant over, and binds the metal through its own carbons, so its values are unlike an upright layer's, which in BEEF-vdW is often the lower.", "rev-vdW-DF2": -2.74, "r²SCAN+rVV10": -2.86, "optB88-vdW": -2.7, "BEEF-vdW": -2.62}, {"member": "R–PO(OH)₂ → RPO₃H* + ½ H₂", "rev-vdW-DF2": -2.7, "r²SCAN+rVV10": -2.78, "optB88-vdW": -2.65, "BEEF-vdW": -2.55}, {"member": "R–SH → RS* + ½ H₂", "rev-vdW-DF2": -1.72, "r²SCAN+rVV10": -1.79, "optB88-vdW": -1.65, "BEEF-vdW": -1.56}], "agreement": {"margin": 0.3, "all methods": {"on_each_member's_sign": {"agree": 4, "disagree": 0}, "on_each_pair's_order": {"agree": 4, "disagree": 0, "too_close_to_tell": 2}}, "r²SCAN+rVV10 against rev-vdW-DF2": {"on_each_member's_sign": {"agree": 4, "disagree": 0}, "on_each_pair's_order": {"agree": 4, "disagree": 0, "too_close_to_tell": 2}, "mean_difference": -0.085, "mean_absolute_difference_as_percent_of_the_mean_size": 3.9, "mean_absolute_difference_in_changes_between_members_as_percent_of_their_mean_size": 3.3}, "optB88-vdW against rev-vdW-DF2": {"on_each_member's_sign": {"agree": 4, "disagree": 0}, "on_each_pair's_order": {"agree": 4, "disagree": 0, "too_close_to_tell": 2}, "mean_difference": 0.055, "mean_absolute_difference_as_percent_of_the_mean_size": 2.5, "mean_absolute_difference_in_changes_between_members_as_percent_of_their_mean_size": 2.1}, "BEEF-vdW against rev-vdW-DF2": {"on_each_member's_sign": {"agree": 4, "disagree": 0}, "on_each_pair's_order": {"agree": 4, "disagree": 0, "too_close_to_tell": 2}, "mean_difference": 0.143, "mean_absolute_difference_as_percent_of_the_mean_size": 6.6, "mean_absolute_difference_in_changes_between_members_as_percent_of_their_mean_size": 2.7}}}]}